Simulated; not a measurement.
{"formula": "La2Cu2Ga", "space_group": "Cmmm", "property": "plasma frequency and Fermi velocity", "method": {"name": "r²SCAN", "program": "The DFT code and BoltzTraP2 26.3.1", "known_error": "In our tests on 28 metals, its plasma frequencies missed the measured ones by 13% in the median and were mostly too high, most of all in the magnets Fe and FeSn, at 1.7 and 2.6 times the measured."}, "notes": ["BoltzTraP2 interpolated the bands from 312 irreducible k-points. The sums over the Fermi surface are at 300 K, without spin–orbit coupling. The plasma frequency is Drude's, unscreened. All electrons are taken to have one mean free path λ, which isn't calculated. Correlations that make electrons heavier are left out."], "structure": {"cell": {"a": 4.31, "b": 13.993, "c": 3.749}, "sites": [["La", "4i", 0, 0.1203, 0], ["Cu", "4j", 0, 0.298, 0.5], ["Ga", "2c", 0.5, 0, 0.5]], "relaxed_in": "r²SCAN", "starting_structure": "a guess, made by putting other elements into a known structure and scaling its cell"}, "values": {"plasma_frequency_eV": 3.66, "rms_fermi_velocity_1e5_m_per_s": 4.18, "resistivity_times_mean_free_path_1e-16_ohm_m2": 16.5, "lowest_plasma_frequency_eV": 3.11, "highest_plasma_frequency_eV": 4.08, "resistivity_times_mean_free_path_along_best_axis_1e-16_ohm_m2": 14.4, "resistivity_times_mean_free_path_along_worst_axis_1e-16_ohm_m2": 20.3}, "ground_state": {"method": "r²SCAN", "program": "dft", "energy_above_hull_meV_per_atom": 42, "magnetic_order": "none"}, "notes_on_the_results": {"notes": ["The plasma frequency is 4.08 eV along c, 3.73 along a and 3.11 along b, with a root mean square of 3.66. On their own k-mesh, these sums have 0.66 states per eV and atom at the Fermi level.", "The resistivity times λ is 14.4 × 10⁻¹⁶ Ω m² along c, 16.0 along a and 20.3 along b, with a harmonic mean of 16.5."]}, "run_times": {"this_property": ["r²SCAN single point with band energies, 3 runs (5 atoms, 384 k-points): from 24 s (bands at 132 k-points) to 38 s (bands at 320 k-points) on 4 vCPUs (Intel Xeon), summing to 94 s.", "BoltzTraP2, band interpolation and Boltzmann transport, 2 runs (5 atoms, 5 bands): 4 s (132 irreducible k-points) and 5 s (312 irreducible k-points) on 4 vCPUs (AMD EPYC).", "Together these used 6.9 vCPU-minutes."]}}